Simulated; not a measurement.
{"formula": "RbAuP", "space_group": "Cmce", "property": "Bader charges", "method": {"name": "r²SCAN+rVV10, with Bader's analysis of the density", "program": "our DFT code", "known_error": "In our tests on over 100 crystals, our DFT code's and VASP's mean charges of an element differed by 0.01 e in the median, and by about 0.3 e at most, in perchlorates, where our DFT code's match a calculation with all the electrons."}, "notes": ["A Bader charge is not an oxidation state: in a salt it's usually smaller, and in an alloy it also counts how the atoms share the space.", "Our own script averages the atoms' charges, and gives any maximum of the density on a bond between two like atoms of a non-metal or metalloid to those atoms.", "The values leave out spin–orbit coupling."], "caution": "The crystal's structure or ground state is in some doubt; see the notes after the results.", "structure": {"cell": {"a": 6.628, "b": 12.233, "c": 8.166}, "sites": [["Rb", "8f", 0, 0.147, 0.1212], ["Au", "8e", 0.25, 0.4084, 0.25], ["P", "8f", 0, 0.088, 0.5414]], "relaxed_in": "r²SCAN+rVV10", "starting_structure": "a guess, made by putting other elements into another crystal's structure, and relaxing or resizing it with learned potentials"}, "values": {"mean_charges_e": {"Rb": 0.79, "Au": -0.39, "P": -0.39}, "mean_basin_volumes_Å3": {"Rb": 26.8, "Au": 30.8, "P": 25.2}}, "ground_state": {"method": "r²SCAN+rVV10", "program": "our DFT code", "energy_above_hull_meV_per_atom": 0, "magnetic_order": "none"}, "notes_on_the_results": {"notes": ["The remaining notes are on the crystal's structure and ground state.", "At its size, the gap in r²SCAN+rVV10 is typically 20 to 40% too narrow, by our tests, and can be under half the real one."]}, "run_times": {"this_property": ["Our DFT code, r²SCAN+rVV10 single point with Bader charges (12 atoms, 144 k-points): 65 s on 4 vCPUs (Intel Xeon)."]}}